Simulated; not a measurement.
{"formula": "Sc2V4Si5", "space_group": "Ibam", "property": "altermagnetism and spin splitting", "method": {"name": "r²SCAN", "program": "dft", "known_error": "Its classing of a given order agreed with a second analysis for all 137 antiferromagnets in our tests, so it is as sure as the calculated order and structure."}, "notes": ["The remaining notes are on the crystal's structure and ground state.", "r²SCAN can give a metal moments that are too large, or that the real one lacks, and can choose the wrong order."], "structure": {"cell": {"a": 7.73, "b": 16.383, "c": 4.991}, "sites": [["Sc", "8j", 0.1194, 0.142, 0], ["V", "8g", 0, 0.3117, 0.25], ["V", "8j", 0.2447, 0.4384, 0], ["Si", "4a", 0, 0, 0.25], ["Si", "8j", 0.0799, 0.5637, 0], ["Si", "8j", 0.2053, 0.788, 0]], "relaxed_in": "r²SCAN", "starting_structure": "a guess, made by putting other elements into another crystal's structure, and relaxing or resizing it with learned potentials"}, "values": {"is_altermagnet": false, "largest_spin_moment_within_a_sphere_μB": 0.72}, "ground_state": {"method": "r²SCAN", "program": "dft", "energy_above_hull_meV_per_atom": 14, "magnetic_order": "antiferromagnetic"}, "notes_on_the_results": {"notes": ["In the calculated order, spins are opposed in all of the V2–V2 pairs at 3.21 Å and in all at 4.29 Å. An element's sites are numbered as they come in the structure. The real crystal's pattern can be another.", "It isn't an altermagnet, since an inversion takes one spin's atoms to the other's, which makes the two spins' bands the same at every k-point. None of the orders that were searched is one."]}}